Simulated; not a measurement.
{"formula": "GeAsTe", "space_group": "Pnna", "property": "infrared spectrum", "method": {"name": "r²SCAN+rVV10, from the harmonic vibrations at Γ and the Born charges, with the response to a field in r²SCAN", "program": "dft", "known_error": "In our tests of r²SCAN on 200 measured infrared and Raman lines of 41 crystals, half of the frequencies were within 1.6% and nine in ten within 7%, soft ones worst, but no intensity was compared with a measurement."}, "notes": ["By symmetry, the optical modes are 8Ag + 9B1g + 10B2g + 9B3g, seen in Raman spectra alone; 8B1u + 9B2u + 8B3u, seen in infrared spectra alone; and 8Au, seen in neither.", "Only a few kinds of bond are examined in naming a mode's motion, so it may also stretch others.", "The lines are at their harmonic, transverse frequencies. Stability away from Γ wasn't calculated. Intensities are areas, averaged over directions and for a mole of the formula as it's written. A relative one has the largest as 100, and is null where symmetry forbids the line. Brackets give the direction of the field that is absorbed. Only the main shares of the kinetic energy are given.", "The values leave out spin–orbit coupling.", "The remaining notes are on the crystal's structure and ground state.", "Without spin–orbit coupling, a narrow gap in r²SCAN+rVV10 of a compound of Sb, Te, Hg or Tl can be too wide as well as too narrow."], "caution": "Some of these results are doubtful; see the notes after them.", "values": {"infrared_active_lines": 25, "strongest_line_cm-1": 211, "its_intensity_km_per_mol": 51.8, "total_intensity_km_per_mol": 208, "highest_polar_longitudinal_frequency_cm-1": 286, "lines": [{"frequency_cm-1": 18, "symmetry": "B2g", "relative_intensity": null, "raman_active": true, "kinetic_energy": "Te 46%, As 27%, Ge 27%"}, {"frequency_cm-1": 34, "symmetry": "B3g", "relative_intensity": null, "raman_active": true, "kinetic_energy": "Te 36%, As 32%, Ge 32%"}, {"frequency_cm-1": 35, "symmetry": "B1g", "relative_intensity": null, "raman_active": true, "kinetic_energy": "Te 43%, As 31%, Ge 26%"}, {"frequency_cm-1": 35, "symmetry": "B2g", "relative_intensity": null, "raman_active": true, "kinetic_energy": "Te 57%, As 25%, Ge 18%"}, {"frequency_cm-1": 38, "symmetry": "B2u (∥ b)", "relative_intensity": 8, "raman_active": false, "kinetic_energy": "Te 67%, As 22%"}, {"frequency_cm-1": 41, "symmetry": "Ag", "relative_intensity": null, "raman_active": true, "kinetic_energy": "Te 48%, As 28%, Ge 25%"}, {"frequency_cm-1": 42, "symmetry": "Au", "relative_intensity": null, "raman_active": false, "kinetic_energy": "Te 47%, As 28%, Ge 25%"}, {"frequency_cm-1": 48, "symmetry": "B1g", "relative_intensity": null, "raman_active": true, "kinetic_energy": "Te 98%"}, {"frequency_cm-1": 48, "symmetry": "B2u (∥ b)", "relative_intensity": 3, "raman_active": false, "kinetic_energy": "Te 68%, Ge 21%"}, {"frequency_cm-1": 51, "symmetry": "B1u (∥ c)", "relative_intensity": 0, "raman_active": false, "kinetic_energy": "Te 90%"}, {"frequency_cm-1": 58, "symmetry": "B3u (∥ a)", "relative_intensity": 9, "raman_active": false, "kinetic_energy": "Te 87%"}, {"frequency_cm-1": 59, "symmetry": "Ag", "relative_intensity": null, "raman_active": true, "kinetic_energy": "Te 87%"}, {"frequency_cm-1": 64, "symmetry": "B3g", "relative_intensity": null, "raman_active": true, "kinetic_energy": "Te 86%"}, {"frequency_cm-1": 65, "symmetry": "B2g", "relative_intensity": null, "raman_active": true, "kinetic_energy": "Te 78%, Ge 17%"}, {"frequency_cm-1": 71, "symmetry": "B1g", "relative_intensity": null, "raman_active": true, "kinetic_energy": "Te 56%, Ge 33%"}, {"frequency_cm-1": 73, "symmetry": "Au", "relative_intensity": null, "raman_active": false, "kinetic_energy": "Te 87%"}, {"frequency_cm-1": 76, "symmetry": "B1u (∥ c)", "relative_intensity": 3, "raman_active": false, "kinetic_energy": "Te 58%, Ge 32%"}, {"frequency_cm-1": 78, "symmetry": "B2u (∥ b)", "relative_intensity": 0, "raman_active": false, "kinetic_energy": "As 62%, Ge 28%"}, {"frequency_cm-1": 79, "symmetry": "B2g", "relative_intensity": null, "raman_active": true, "kinetic_energy": "As 59%, Ge 26%"}, {"frequency_cm-1": 90, "symmetry": "B3g", "relative_intensity": null, "raman_active": true, "kinetic_energy": "Te 56%, As 23%, Ge 21%"}, {"frequency_cm-1": 91, "symmetry": "Au", "relative_intensity": null, "raman_active": false, "kinetic_energy": "Te 58%, Ge 30%"}, {"frequency_cm-1": 93, "symmetry": "B3u (∥ a)", "relative_intensity": 11, "raman_active": false, "kinetic_energy": "Te 44%, Ge 32%, As 24%"}, {"frequency_cm-1": 93, "symmetry": "Ag", "relative_intensity": null, "raman_active": true, "kinetic_energy": "Te 59%, Ge 28%"}, {"frequency_cm-1": 95, "symmetry": "B3u (∥ a)", "relative_intensity": 0, "raman_active": false, "kinetic_energy": "As 49%, Te 33%, Ge 18%"}, {"frequency_cm-1": 96, "symmetry": "B3g", "relative_intensity": null, "raman_active": true, "kinetic_energy": "As 45%, Te 30%, Ge 24%"}, {"frequency_cm-1": 100, "symmetry": "B2g", "relative_intensity": null, "raman_active": true, "kinetic_energy": "Te 43%, Ge 31%, As 26%"}, {"frequency_cm-1": 102, "symmetry": "B2u (∥ b)", "relative_intensity": 6, "raman_active": false, "kinetic_energy": "Te 50%, Ge 27%, As 23%"}, {"frequency_cm-1": 113, "symmetry": "B1u (∥ c)", "relative_intensity": 5, "raman_active": false, "kinetic_energy": "As 43%, Ge 38%, Te 19%"}, {"frequency_cm-1": 116, "symmetry": "B1g", "relative_intensity": null, "raman_active": true, "kinetic_energy": "As 44%, Ge 37%, Te 19%"}, {"frequency_cm-1": 128, "symmetry": "B3u (∥ a)", "relative_intensity": 3, "raman_active": false, "kinetic_energy": "As 65%, Ge 18%, Te 18%"}, {"frequency_cm-1": 130, "symmetry": "B3g", "relative_intensity": null, "raman_active": true, "kinetic_energy": "As 64%, Te 19%, Ge 17%"}, {"frequency_cm-1": 137, "symmetry": "B2g", "relative_intensity": null, "raman_active": true, "kinetic_energy": "As 73%, Ge 21%"}, {"frequency_cm-1": 140, "symmetry": "B2u (∥ b)", "relative_intensity": 0, "raman_active": false, "kinetic_energy": "As 72%, Ge 20%"}, {"frequency_cm-1": 155, "symmetry": "B1g", "relative_intensity": null, "raman_active": true, "kinetic_energy": "As 50%, Te 44%"}, {"frequency_cm-1": 156, "symmetry": "B1u (∥ c)", "relative_intensity": 0, "raman_active": false, "kinetic_energy": "As 49%, Te 45%"}, {"frequency_cm-1": 158, "symmetry": "B3u (∥ a)", "relative_intensity": 0, "raman_active": false, "kinetic_energy": "As 59%, Te 36%"}, {"frequency_cm-1": 158, "symmetry": "B3g", "relative_intensity": null, "raman_active": true, "kinetic_energy": "As 63%, Te 33%"}, {"frequency_cm-1": 163, "symmetry": "Au", "relative_intensity": null, "raman_active": false, "kinetic_energy": "As 55%, Te 45%"}, {"frequency_cm-1": 163, "symmetry": "Ag", "relative_intensity": null, "raman_active": true, "kinetic_energy": "As 54%, Te 45%"}, {"frequency_cm-1": 173, "symmetry": "Ag", "relative_intensity": null, "raman_active": true, "kinetic_energy": "As 42%, Te 42%, Ge 16%"}, {"frequency_cm-1": 174, "symmetry": "Au", "relative_intensity": null, "raman_active": false, "kinetic_energy": "Te 43%, As 43%"}, {"frequency_cm-1": 211, "symmetry": "B2u (∥ b)", "relative_intensity": 100, "raman_active": false, "kinetic_energy": "Ge 69%, Te 28%"}, {"frequency_cm-1": 211, "symmetry": "B1u (∥ c)", "relative_intensity": 6, "raman_active": false, "kinetic_energy": "As 74%, Ge 18%", "motion": "stretches As–As"}, {"frequency_cm-1": 212, "symmetry": "B1g", "relative_intensity": null, "raman_active": true, "kinetic_energy": "As 81%", "motion": "stretches As–As"}, {"frequency_cm-1": 214, "symmetry": "B2g", "relative_intensity": null, "raman_active": true, "kinetic_energy": "Ge 68%, Te 30%"}, {"frequency_cm-1": 214, "symmetry": "Au", "relative_intensity": null, "raman_active": false, "kinetic_energy": "As 96%", "motion": "stretches As–As"}, {"frequency_cm-1": 214, "symmetry": "Ag", "relative_intensity": null, "raman_active": true, "kinetic_energy": "As 96%", "motion": "stretches As–As"}, {"frequency_cm-1": 220, "symmetry": "B3u (∥ a)", "relative_intensity": 62, "raman_active": false, "kinetic_energy": "Ge 65%, As 19%, Te 16%"}, {"frequency_cm-1": 220, "symmetry": "B1u (∥ c)", "relative_intensity": 5, "raman_active": false, "kinetic_energy": "Ge 54%, As 25%, Te 21%"}, {"frequency_cm-1": 221, "symmetry": "B1g", "relative_intensity": null, "raman_active": true, "kinetic_energy": "Ge 61%, Te 21%, As 17%"}, {"frequency_cm-1": 222, "symmetry": "B3g", "relative_intensity": null, "raman_active": true, "kinetic_energy": "Ge 65%, Te 18%, As 18%"}, {"frequency_cm-1": 228, "symmetry": "B2g", "relative_intensity": null, "raman_active": true, "kinetic_energy": "Ge 55%, As 44%", "motion": "stretches Ge–As"}, {"frequency_cm-1": 228, "symmetry": "B2u (∥ b)", "relative_intensity": 3, "raman_active": false, "kinetic_energy": "Ge 57%, As 43%", "motion": "stretches Ge–As"}, {"frequency_cm-1": 232, "symmetry": "B3g", "relative_intensity": null, "raman_active": true, "kinetic_energy": "Ge 50%, As 49%", "motion": "stretches Ge–As"}, {"frequency_cm-1": 232, "symmetry": "B3u (∥ a)", "relative_intensity": 88, "raman_active": false, "kinetic_energy": "Ge 53%, As 47%", "motion": "stretches Ge–As"}, {"frequency_cm-1": 236, "symmetry": "Au", "relative_intensity": null, "raman_active": false, "kinetic_energy": "Ge 62%, As 24%"}, {"frequency_cm-1": 236, "symmetry": "Ag", "relative_intensity": null, "raman_active": true, "kinetic_energy": "Ge 63%, As 24%"}, {"frequency_cm-1": 241, "symmetry": "B2g", "relative_intensity": null, "raman_active": true, "kinetic_energy": "Ge 71%, Te 22%"}, {"frequency_cm-1": 241, "symmetry": "B3g", "relative_intensity": null, "raman_active": true, "kinetic_energy": "Ge 76%, Te 21%"}, {"frequency_cm-1": 241, "symmetry": "B3u (∥ a)", "relative_intensity": 0, "raman_active": false, "kinetic_energy": "Ge 74%, Te 20%"}, {"frequency_cm-1": 242, "symmetry": "B2u (∥ b)", "relative_intensity": 7, "raman_active": false, "kinetic_energy": "Ge 74%, Te 20%"}, {"frequency_cm-1": 258, "symmetry": "Ag", "relative_intensity": null, "raman_active": true, "kinetic_energy": "Ge 55%, As 40%", "motion": "stretches Ge–As"}, {"frequency_cm-1": 258, "symmetry": "Au", "relative_intensity": null, "raman_active": false, "kinetic_energy": "Ge 56%, As 39%", "motion": "stretches Ge–As"}, {"frequency_cm-1": 265, "symmetry": "B2u (∥ b)", "relative_intensity": 46, "raman_active": false, "kinetic_energy": "Ge 66%, As 31%", "motion": "stretches Ge–As"}, {"frequency_cm-1": 265, "symmetry": "B2g", "relative_intensity": null, "raman_active": true, "kinetic_energy": "Ge 66%, As 31%", "motion": "stretches Ge–As"}, {"frequency_cm-1": 266, "symmetry": "B1u (∥ c)", "relative_intensity": 7, "raman_active": false, "kinetic_energy": "Ge 53%, As 42%", "motion": "stretches Ge–As"}, {"frequency_cm-1": 266, "symmetry": "B1g", "relative_intensity": null, "raman_active": true, "kinetic_energy": "Ge 52%, As 43%", "motion": "stretches Ge–As"}, {"frequency_cm-1": 285, "symmetry": "B1u (∥ c)", "relative_intensity": 26, "raman_active": false, "kinetic_energy": "Ge 70%, As 22%", "motion": "stretches Ge–As"}, {"frequency_cm-1": 285, "symmetry": "B1g", "relative_intensity": null, "raman_active": true, "kinetic_energy": "Ge 70%, As 23%", "motion": "stretches Ge–As"}]}, "structure": {"cell": {"a": 5.294, "b": 10.399, "c": 12.845}, "sites": [["Ge", "4c", 0.25, 0, 0.2286], ["Ge", "4d", 0.7267, 0.25, 0.25], ["As", "8e", 0.0739, 0.5784, 0.853], ["Te", "8e", 0.0664, 0.668, 0.3974]], "relaxed_in": "r²SCAN+rVV10", "starting_structure": "a guess, made by putting other elements into another crystal's structure, and relaxing or resizing it with learned potentials"}, "ground_state": {"method": "r²SCAN+rVV10", "program": "dft", "energy_above_hull_meV_per_atom": 13, "magnetic_order": "none"}, "notes_on_the_results": {"notes": ["The second strongest line, at 232 cm⁻¹, is 88% as strong as the strongest, so a small error could make them change places.", "The Born charges, as means over directions and each element's atoms, are 1.78 for Ge, −0.63 for As and −1.15 for Te. A line's dipole needn't follow from the mean Born charges, since their principal values run from 0.86 to 2.76 for Ge, from −1.18 to −0.11 for As and from −1.69 to −0.46 for Te.", "The lowest vibration at Γ, at 18 cm⁻¹, is too near zero to tell whether the crystal would distort."]}, "run_times": {"this_property": ["r²SCAN+rVV10 finite-difference Γ-point phonons with their ground state (24 atoms, 36 k-points): 5.3 min on 16 vCPUs (AMD EPYC).", "r²SCAN DFPT permittivity and Born charges with their ground state (24 atoms, 36 k-points, further k-points of its own for the field's response): 1.9 min on 16 vCPUs (AMD EPYC).", "Together these used 1.9 vCPU-hours."]}}